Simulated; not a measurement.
{"material": "P4/nmm BaHBr(001) on R-3m YOF(0001)", "family": "junctions of semiconductors and insulators", "design": {"substrate": "YOF", "film": "BaHBr", "fit": 1}, "method": "One abrupt interface between two stoichiometric slabs in vacuum, at 0 K, with the film strained to the substrate. Indices are on the axes of each space group's standard setting. Each crystal was relaxed beforehand in r²SCAN+rVV10 in VASP. The learned potential PET-MAD ranked its faces and endings, and with D3 chose the arrangement, and but for magnetic metals and some other magnets set the film's thinning and inner displacements and each slab's far face, which DFT holds as they are. r²SCAN+rVV10 in our DFT code (PAW, 480 eV, dipole correction) relaxed up to 6 Å on each side of the interface, and the same atoms of each slab alone, for up to three pairs of endings. The values are those of the pair with the highest work of separation less the cost of its two cuts, which is the potential's less what the bare slabs gain in DFT. Band edges are those of the unstrained bulk crystals in HSE06, plus any spin–orbit shift from r²SCAN in VASP, lined up by the atoms' potentials in each slab's middle, and followed to the interface along any field there.", "check_against_measurements": {"summary": "The valence offsets were compared with published measurements on 103 pairs, whatever face was measured, and the conduction offsets on 40, many of them derived from measured gaps. They were 0.91 and 0.93 eV off (root mean square). Half of the valence offsets were within 0.38 eV, but 19 missed by over 1 eV, and the worst by 3.9 eV. Sorted afterwards, those with a face that is said to be made neutral by a partly filled plane, or with a warning of a field, did no better than predicting no change, and those with a gap of over 6 eV were about 1.2 eV off. The work and the dipole are unchecked. About a fifth of the library was added after this comparison: most of its magnets, ordered alloys and semimetals, every crystal of over 24 atoms, and those with Pr, Nd or a noble gas.", "properties": {"valence offset": {"bar": "missed, with a mean error in a change of 0.92 eV, against a bar of 0.35 and 1.76 for predicting no change", "least_change_taken_as_resolved": "0.95 eV"}, "conduction offset": {"bar": "missed, with a mean error in a change of 0.70 eV, against a bar of 0.35 and 1.42 for predicting no change", "least_change_taken_as_resolved": "0.95 eV"}}}, "known_limit": "Our DFT code often warns that a k-mesh, which is shifted off Γ, lacks the crystal's symmetry. For 107 bulk crystals with that warning, the HSE06 gaps were within 0.1 eV of VASP's. Its effect on the slabs is untested.", "warnings": ["Nothing tests how far the two crystals would react in time, or whether this interface could be grown. Other faces, endings or oxygen contents can give very different values."], "caution": "Some of these results are doubtful; see the notes after them.", "substrate": {"formula": "YOF", "space_group": "R-3m", "lattice_lengths_A": [3.786, 3.786, 18.832], "face": "(0001)", "cells_in_the_ending": 1, "outer_planes_before_relaxing": "F, Y at 1.0 Å, O at 1.6 Å", "on_the_relaxed_bare_face": "each element's outermost atom lies at a depth of 0.0 Å for F, 1.1 Å for Y and 1.6 Å for O", "hse06_gap_eV": 6.66, "r2scan_rvv10_gap_without_spin_orbit_coupling_eV": 5.47, "spin_orbit_coupling_included": true, "bare_ionisation_energy_eV": 7.53, "bare_electron_affinity_eV": 0.87}, "film": {"formula": "BaHBr", "space_group": "P4/nmm", "lattice_lengths_A": [4.518, 4.518, 7.338], "face": "(001)", "cells_in_the_ending": 1, "outer_planes_before_relaxing": "Br, Ba at 1.1 Å, H₂ at 2.5 Å", "on_the_relaxed_bare_face": "each element's outermost atom lies at a depth of 0.0 Å for Br, 1.2 Å for Ba and 2.6 Å for H", "note": "The lattice lengths are the unstrained crystal's, and the bare levels the strained film's.", "hse06_gap_eV": 4.08, "r2scan_rvv10_gap_without_spin_orbit_coupling_eV": 3.44, "spin_orbit_coupling_included": true, "bare_ionisation_energy_eV": 6.4, "bare_electron_affinity_eV": 2.32}, "fit": "3 cells of BaHBr(001) on 5 of YOF(0001), with [110] along [10-10], in 62.1 Å² and 144 atoms; the film is strained by +2.6% and −1.2% in the plane and −0.5% along its normal", "values": {"valence_offset_eV": 1.71, "conduction_offset_eV": -0.87, "work_of_separation_J_per_m2": 0.28, "shortest_distance_across_A": 2.51, "interface_dipole_eV": 0.57, "alignment": "straddling (type I), with the lower conduction edge in BaHBr and the higher valence edge in BaHBr"}, "standard_errors": {}, "definitions": {"valence_offset_eV": "The film's valence edge less the substrate's.", "conduction_offset_eV": "The film's conduction edge less the substrate's.", "work_of_separation_J_per_m2": "The energy to part the interface into two relaxed slabs, with the film still strained.", "shortest_distance_across_A": "The shortest distance between an atom of the substrate and one of the film.", "interface_dipole_eV": "How far joining raises the film's levels against the substrate's, from where a common vacuum level puts them."}, "search": ["the learned potential PET-MAD, with D3's dispersion, relaxed 32 placings, and has a work of separation of 0.43 J/m² for this one", "YOF ends, before relaxing and in one cell of its face, in F, Y at 1.0 Å, O at 1.6 Å", "BaHBr ends, before relaxing and in one cell of its face, in Br, Ba at 1.1 Å, H₂ at 2.5 Å"], "other_endings": [], "bonding": "shortest distance across 2.51 Å (Ba–F, the film's atom first); contacts within 1.17 times their covalent radii and 0.7 Å of both atoms' shortest: Ba–F 1.6 per nm² at 2.51 Å, Br–Y 3.2 per nm² at 3.30 Å", "structure": {"cell_A": [[0.0, 6.558, 0.0], [-9.465, -3.279, 0.0], [0.0, 0.0, 53.76]], "symbols": "F Y O O Y F F Y O O Y F F Y O O Y F F Y O O Y F F Y O O Y F F Y O O Y F F Y O O Y F F Y O O Y F F Y O O Y F F Y O O Y F F Y O O Y F F Y O O Y F F Y O O Y F F Y O O Y F F Y O O Y F Br Ba H H Ba Br Br Ba H H Ba Br Br Ba H H Ba Br Br Ba H H Ba Br Br Ba H H Ba Br Br Ba H H Ba Br Br Ba H H Ba Br Br Ba H H Ba Br Br Ba H H Ba Br", "substrate_atoms": 90, "positions_from_the_learned_potential_A": [[-5.68, 1.1, 7.19], [-7.57, 2.19, 8.25], [-7.57, 0.0, 8.83], [-7.57, 2.19, 10.51], [-0.0, 0.0, 11.07], [-5.68, 1.09, 12.13], [-5.68, 3.28, 13.49], [-5.68, 1.09, 14.54], [-7.57, 2.19, 15.09], [-5.68, 1.09, 16.81], [-7.57, 2.19, 17.36], [-7.57, 0.0, 18.41], [-7.57, 2.19, 19.8], [-9.46, -3.24, 20.81], [-5.72, 1.07, 21.42], [-5.6, 3.23, 23.08], [-5.72, 1.06, 23.69], [-7.55, 2.29, 24.64], [-1.89, 1.1, 7.19], [-3.79, 2.19, 8.25], [-3.78, 0.0, 8.83], [-3.79, 2.19, 10.51], [-5.68, 3.28, 11.07], [-1.89, 1.09, 12.13], [-1.89, 3.28, 13.49], [-1.89, 1.09, 14.54], [-3.79, 2.19, 15.09], [-1.89, 1.09, 16.81], [-3.79, 2.19, 17.36], [-3.79, 0.0, 18.41], [-3.8, 2.17, 19.8], [-5.64, 3.25, 20.81], [-1.94, 1.09, 21.38], [-1.84, 3.25, 23.16], [-2.0, 1.06, 23.58], [-3.77, 2.02, 24.81], [-3.78, 4.38, 7.19], [-5.68, -1.09, 8.25], [-5.68, 3.28, 8.83], [-5.68, -1.09, 10.51], [-7.57, 0.0, 11.07], [-3.79, 4.37, 12.13], [-3.79, -0.0, 13.49], [-3.79, 4.37, 14.54], [-5.68, -1.09, 15.09], [-3.79, 4.37, 16.81], [-5.68, -1.09, 17.36], [-5.68, 3.28, 18.41], [-5.67, -1.1, 19.8], [-7.59, 0.02, 20.84], [-3.75, 4.35, 21.42], [-3.86, -0.05, 23.08], [-3.75, 4.34, 23.69], [-5.69, -1.25, 24.81], [-7.57, -2.18, 7.19], [-9.46, -1.09, 8.25], [-9.46, 3.28, 8.83], [-9.46, -1.09, 10.51], [-1.89, 3.28, 11.07], [-7.57, -2.19, 12.13], [-7.57, -0.0, 13.49], [-7.57, -2.19, 14.54], [-9.47, -1.09, 15.09], [-7.57, -2.19, 16.81], [-9.47, -1.09, 17.36], [-9.47, -3.28, 18.41], [-9.46, -1.08, 19.83], [-1.88, 3.3, 20.84], [-7.52, -2.19, 21.38], [-7.63, -0.03, 23.16], [-7.46, -2.21, 23.58], [-9.46, 0.18, 25.56], [-9.46, 1.1, 7.19], [-1.89, 5.46, 8.25], [-1.89, 3.28, 8.83], [-1.89, 5.47, 10.51], [-3.79, 0.0, 11.07], [-9.47, 1.09, 12.13], [-0.0, 6.56, 13.49], [-9.47, 1.09, 14.54], [-1.89, 5.46, 15.09], [-0.0, 4.37, 16.81], [-1.89, 5.46, 17.36], [-1.89, 3.28, 18.41], [-1.89, 5.47, 19.8], [-3.82, -0.03, 20.81], [-9.46, 1.16, 21.41], [-0.0, 0.19, 23.13], [-0.0, 4.52, 23.68], [-1.92, 5.57, 24.65], [-3.16, 0.87, 46.57], [-0.0, 0.87, 45.4], [-1.58, 5.78, 44.01], [-1.59, 2.51, 44.01], [-3.16, 0.87, 42.6], [-0.0, 0.87, 41.52], [-3.16, 0.87, 39.24], [-0.0, 0.87, 38.15], [-1.58, 5.79, 36.73], [-1.58, 2.51, 36.73], [-3.16, 0.87, 35.31], [-0.0, 0.87, 34.22], [-3.16, 0.87, 31.94], [-0.01, 0.86, 30.8], [-1.6, 5.82, 29.44], [-1.59, 2.48, 29.43], [-3.15, 0.9, 27.98], [-9.46, -2.55, 26.88], [-0.0, 4.15, 46.57], [-6.31, 0.87, 45.4], [-7.89, -0.77, 44.01], [-7.9, 2.51, 44.01], [-0.01, 4.15, 42.6], [-6.31, 0.87, 41.52], [-0.0, 4.15, 39.24], [-6.31, 0.87, 38.15], [-7.89, -0.77, 36.73], [-7.89, 2.51, 36.73], [-0.0, 4.15, 35.31], [-6.31, 0.87, 34.22], [-0.0, 4.15, 31.94], [-6.32, 0.88, 30.78], [-7.89, -0.8, 29.43], [-7.87, 2.53, 29.43], [-0.0, 4.12, 27.95], [-6.24, 0.9, 27.06], [-6.31, 4.15, 46.57], [-3.16, 4.15, 45.4], [-4.74, 2.51, 44.01], [-4.74, -0.77, 44.01], [-6.32, 4.15, 42.6], [-3.16, 4.15, 41.52], [-6.31, 4.15, 39.24], [-3.16, 4.15, 38.15], [-4.74, 2.51, 36.73], [-4.74, -0.77, 36.73], [-6.31, 4.15, 35.31], [-3.16, 4.15, 34.22], [-6.31, 4.15, 31.94], [-3.16, 4.16, 30.78], [-4.74, 2.52, 29.45], [-4.74, -0.76, 29.45], [-6.32, 4.18, 27.99], [-3.23, 4.19, 27.06]], "relaxed_positions_A": [[-5.68, 1.1, 7.19], [-7.57, 2.19, 8.25], [-7.57, 0.0, 8.83], [-7.57, 2.19, 10.51], [-0.0, 0.0, 11.07], [-5.68, 1.09, 12.13], [-5.68, 3.28, 13.49], [-5.68, 1.09, 14.54], [-7.57, 2.19, 15.09], [-5.68, 1.09, 16.81], [-7.57, 2.19, 17.36], [-7.57, 0.0, 18.41], [-7.57, 2.19, 19.77], [-9.47, -3.24, 20.81], [-5.72, 1.06, 21.4], [-5.6, 3.22, 23.06], [-5.72, 1.05, 23.7], [-7.56, 2.28, 24.56], [-1.89, 1.1, 7.19], [-3.79, 2.19, 8.25], [-3.78, 0.0, 8.83], [-3.79, 2.19, 10.51], [-5.68, 3.28, 11.07], [-1.89, 1.09, 12.13], [-1.89, 3.28, 13.49], [-1.89, 1.09, 14.54], [-3.79, 2.19, 15.09], [-1.89, 1.09, 16.81], [-3.79, 2.19, 17.36], [-3.79, 0.0, 18.41], [-3.8, 2.17, 19.77], [-5.64, 3.24, 20.81], [-1.95, 1.08, 21.36], [-1.83, 3.24, 23.12], [-2.0, 1.07, 23.58], [-3.77, 2.03, 24.74], [-3.78, 4.38, 7.19], [-5.68, -1.09, 8.25], [-5.68, 3.28, 8.83], [-5.68, -1.09, 10.51], [-7.57, 0.0, 11.07], [-3.79, 4.37, 12.13], [-3.79, 0.0, 13.49], [-3.79, 4.37, 14.54], [-5.68, -1.09, 15.09], [-3.79, 4.37, 16.81], [-5.68, -1.09, 17.36], [-5.68, 3.28, 18.41], [-5.67, -1.1, 19.77], [-7.59, 0.01, 20.84], [-3.75, 4.34, 21.4], [-3.86, -0.05, 23.06], [-3.75, 4.33, 23.7], [-5.69, -1.25, 24.73], [-7.57, -2.18, 7.19], [-9.46, -1.09, 8.25], [-9.46, 3.28, 8.83], [-9.46, -1.09, 10.51], [-1.89, 3.28, 11.07], [-7.57, -2.19, 12.13], [-7.57, 0.0, 13.49], [-7.57, -2.19, 14.54], [-9.47, -1.09, 15.09], [-7.57, -2.19, 16.81], [-9.47, -1.09, 17.36], [-9.47, -3.28, 18.41], [-9.46, -1.08, 19.8], [-1.88, 3.29, 20.84], [-7.52, -2.2, 21.36], [-7.63, -0.04, 23.12], [-7.47, -2.21, 23.58], [-9.47, 0.23, 25.53], [-9.46, 1.1, 7.19], [-1.89, 5.46, 8.25], [-1.89, 3.28, 8.83], [-1.89, 5.47, 10.51], [-3.79, 0.0, 11.07], [-9.47, 1.09, 12.13], [0.0, 6.56, 13.49], [-9.47, 1.09, 14.54], [-1.89, 5.46, 15.09], [0.0, 4.37, 16.81], [-1.89, 5.46, 17.36], [-1.89, 3.28, 18.41], [-1.9, 5.46, 19.77], [-3.82, -0.03, 20.81], [-9.47, 1.16, 21.38], [-0.0, 0.2, 23.09], [-0.0, 4.53, 23.67], [-1.91, 5.56, 24.56], [-3.16, 0.88, 46.53], [-0.0, 0.88, 45.37], [-1.58, 5.8, 43.97], [-1.59, 2.52, 43.97], [-3.16, 0.88, 42.57], [-0.0, 0.88, 41.49], [-3.16, 0.88, 39.2], [-0.0, 0.88, 38.11], [-1.58, 5.8, 36.7], [-1.58, 2.52, 36.69], [-3.16, 0.88, 35.28], [-0.0, 0.88, 34.19], [-3.16, 0.88, 31.9], [-0.0, 0.87, 30.83], [-1.59, 5.82, 29.4], [-1.58, 2.49, 29.39], [-3.15, 0.9, 28.01], [-9.47, -2.56, 26.68], [-0.0, 4.16, 46.53], [-6.31, 0.88, 45.37], [-7.89, -0.76, 43.97], [-7.9, 2.52, 43.97], [-0.01, 4.16, 42.57], [-6.31, 0.88, 41.49], [-0.0, 4.16, 39.2], [-6.31, 0.88, 38.11], [-7.89, -0.76, 36.7], [-7.89, 2.52, 36.69], [-0.0, 4.16, 35.28], [-6.31, 0.88, 34.19], [-0.0, 4.16, 31.9], [-6.32, 0.89, 30.81], [-7.9, -0.79, 29.39], [-7.89, 2.54, 29.4], [-0.0, 4.13, 27.96], [-6.22, 0.92, 26.96], [-6.31, 4.16, 46.53], [-3.16, 4.16, 45.37], [-4.74, 2.52, 43.97], [-4.74, -0.76, 43.97], [-6.32, 4.16, 42.57], [-3.16, 4.16, 41.49], [-6.31, 4.16, 39.2], [-3.16, 4.16, 38.11], [-4.74, 2.52, 36.7], [-4.74, -0.76, 36.69], [-6.31, 4.16, 35.28], [-3.16, 4.16, 34.19], [-6.31, 4.16, 31.9], [-3.15, 4.17, 30.81], [-4.73, 2.53, 29.43], [-4.74, -0.74, 29.43], [-6.32, 4.18, 28.01], [-3.25, 4.2, 26.96]], "largest_force_eV_per_A": 0.034}, "notes_on_the_results": {"warnings": ["The joined cell has rearranged, moving an atom of F in YOF by 1.6 Å, and another search could end elsewhere.", "The crystals have begun to react or mix, and the values include that. These atoms have lost at least half of their shortest bonds to their own crystal, and are bonded to the other: 1 F of YOF (from Y to Ba)."]}, "run_times": ["structure search with the learned potential PET-MAD and D3 (144 atoms): 198 s on 16 vCPUs (AMD EPYC).", "r²SCAN+rVV10 potentials and edges of a bulk crystal in our DFT code, 2 runs (6 atoms): 4 to 11 s each on 16 vCPUs (AMD EPYC).", "HSE06 band edges of a bulk crystal in our DFT code, 2 runs (6 atoms): 5 to 9 s each on 16 vCPUs (AMD EPYC).", "r²SCAN+rVV10 relaxation of a slab in our DFT code, 3 runs (54 to 144 atoms): 31 to 760 s each on 16 vCPUs (Intel Xeon).", "r²SCAN+rVV10 single point of a slab in our DFT code, 3 runs (54 to 144 atoms): 18 to 194 s each on 16 vCPUs (AMD EPYC, Intel Xeon)."]}